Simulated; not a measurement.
{"series": "Competing phases: perovskite ATiO₃ with 4 Bi for A and 4 Sc for Ti in 8 formula units, with its cations in a quasi-random order, stress-free", "what_changes": "A", "about": "These values are gathered from the members' own records, and the series may have further members that aren't given here. A pair of members is compared in the methods that have both. The methods disagree on it if two put it in opposite orders, each by more than any stated margin, and it's otherwise too close to tell if one is within that margin. Signs are counted likewise. A percentage is null where the mean size is within the margin. Agreement between methods doesn't show that they're right.", "quantities": [{"quantity": "its energy over the compounds into which it could split, in meV per formula unit", "methods_and_checks": ["DFT in VASP at 0 K, in small ordered cells, from structures that the learned potential PET-MAD proposed. Each functional has its own relaxations, but for HSE06, which is on the r²SCAN+rVV10 structures. For such cells it has no check against measurements. A doped cell is one arrangement in one shape of cell, either of which can decide the sign of a change."], "members": [{"member": "Ba", "note": "As the cell repeats, its added Bi and Sc atoms form an endless network of sites under 4 Å apart. The perovskite BiScO₃ cell ends in another form in the LDA than in r²SCAN+rVV10 and PBEsol, so their values are for different structures, in which some distances differ by about 0.6 Å or more, even at one volume.", "r²SCAN+rVV10": 82.9, "PBEsol": 103.2, "LDA": 125.6, "HSE06": 53.2}, {"member": "Ca", "note": "As the cell repeats, its added Bi and Sc atoms form an endless network of sites under 4 Å apart. The perovskite BiScO₃ cell ends in another form in the LDA than in r²SCAN+rVV10 and PBEsol, so their values are for different structures, in which some distances differ by about 0.6 Å or more, even at one volume.", "r²SCAN+rVV10": 108.2, "PBEsol": 98.8, "LDA": 118.1, "HSE06": 103.8}, {"member": "Sr", "note": "As the cell repeats, its added Bi and Sc atoms form an endless network of sites under 4 Å apart. The perovskite BiScO₃ cell ends in another form in the LDA than in r²SCAN+rVV10 and PBEsol, so their values are for different structures, in which some distances differ by about 0.6 Å or more, even at one volume.", "r²SCAN+rVV10": 95.1, "PBEsol": 90.5, "LDA": 102.9, "HSE06": 87.4}], "agreement": {"margin": 1.5, "all methods": {"on_each_member's_sign": {"agree": 3, "disagree": 0}, "on_each_pair's_order": {"agree": 1, "disagree": 2}}, "PBEsol against r²SCAN+rVV10": {"on_each_member's_sign": {"agree": 3, "disagree": 0}, "on_each_pair's_order": {"agree": 1, "disagree": 2}, "mean_difference": 2.1, "mean_absolute_difference_as_percent_of_the_mean_size": 12.0, "mean_absolute_difference_in_changes_between_members_as_percent_of_their_mean_size": 117.4}, "LDA against r²SCAN+rVV10": {"on_each_member's_sign": {"agree": 3, "disagree": 0}, "on_each_pair's_order": {"agree": 1, "disagree": 2}, "mean_difference": 20.1, "mean_absolute_difference_as_percent_of_the_mean_size": 21.1, "mean_absolute_difference_in_changes_between_members_as_percent_of_their_mean_size": 137.9}, "HSE06 against r²SCAN+rVV10": {"on_each_member's_sign": {"agree": 3, "disagree": 0}, "on_each_pair's_order": {"agree": 3, "disagree": 0}, "mean_difference": -13.9, "mean_absolute_difference_as_percent_of_the_mean_size": 14.6, "mean_absolute_difference_in_changes_between_members_as_percent_of_their_mean_size": 100.0}}}]}